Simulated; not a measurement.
{"material": "Fdd2 Ag₂O₃(110) on P6₃/m Si₃N₄(10-10)", "family": "junctions of semiconductors and insulators", "design": {"substrate": "Si3N4", "film": "Ag2O3", "fit": 1}, "method": "One abrupt interface between two stoichiometric slabs in vacuum, at 0 K, with the film strained to the substrate. Indices are on the axes of each space group's standard setting. Each crystal was relaxed beforehand in r²SCAN+rVV10 in VASP. The learned potential PET-MAD ranked its faces and endings, and with D3 chose the arrangement, and but for magnetic metals and some other magnets set the film's thinning and inner displacements and each slab's far face, which DFT holds as they are. r²SCAN+rVV10 in our DFT code (PAW, 480 eV, dipole correction) relaxed up to 6 Å on each side of the interface, and the same atoms of each slab alone, for up to three pairs of endings. The values are those of the pair with the highest work of separation less the cost of its two cuts, which is the potential's less what the bare slabs gain in DFT. Band edges are those of the unstrained bulk crystals in HSE06, plus any spin–orbit shift from r²SCAN in VASP, lined up by the atoms' potentials in each slab's middle, and followed to the interface along any field there.", "check_against_measurements": {"summary": "The valence offsets were compared with published measurements on 103 pairs, whatever face was measured, and the conduction offsets on 40, many of them derived from measured gaps. They were 0.91 and 0.93 eV off (root mean square). Half of the valence offsets were within 0.38 eV, but 19 missed by over 1 eV, and the worst by 3.9 eV. Sorted afterwards, those with a face that is said to be made neutral by a partly filled plane, or with a warning of a field, did no better than predicting no change, and those with a gap of over 6 eV were about 1.2 eV off. The work and the dipole are unchecked. About a fifth of the library was added after this comparison: most of its magnets, ordered alloys and semimetals, every crystal of over 24 atoms, and those with Pr, Nd or a noble gas.", "properties": {"valence offset": {"bar": "missed, with a mean error in a change of 0.92 eV, against a bar of 0.35 and 1.76 for predicting no change", "least_change_taken_as_resolved": "0.95 eV"}, "conduction offset": {"bar": "missed, with a mean error in a change of 0.70 eV, against a bar of 0.35 and 1.42 for predicting no change", "least_change_taken_as_resolved": "0.95 eV"}}}, "known_limit": "Our DFT code often warns that a k-mesh, which is shifted off Γ, lacks the crystal's symmetry. For 107 bulk crystals with that warning, the HSE06 gaps were within 0.1 eV of VASP's. Its effect on the slabs is untested.", "warnings": ["Nothing tests how far the two crystals would react in time, or whether this interface could be grown. Other faces, endings or oxygen contents can give very different values."], "caution": "Some of these results are doubtful; see the notes after them.", "substrate": {"formula": "Si3N4", "space_group": "P6_3/m", "lattice_lengths_A": [7.597, 7.597, 2.903], "face": "(10-10)", "cells_in_the_ending": 1, "outer_planes_before_relaxing": "Si, N₃ at 0.6 Å, Si at 1.1 Å, Si at 1.5 Å", "on_the_relaxed_bare_face": "each element's outermost atom lies at a depth of 0.0 Å for N and 0.1 Å for Si", "hse06_gap_eV": 5.79, "r2scan_rvv10_gap_without_spin_orbit_coupling_eV": 4.97, "spin_orbit_coupling_included": false, "bare_ionisation_energy_eV": 7.82, "bare_electron_affinity_eV": 2.03}, "film": {"formula": "Ag2O3", "space_group": "Fdd2", "lattice_lengths_A": [10.478, 12.9, 3.621], "face": "(110)", "cells_in_the_ending": 1, "outer_planes_before_relaxing": "O, Ag at 0.7 Å, AgO₂ at 1.4 Å, AgO₂ at 2.7 Å (the cut goes through a plane of O₂, and leaves it partly filled, with O)", "on_the_relaxed_bare_face": "each element's outermost atom lies at a depth of 0.0 Å for O and 0.8 Å for Ag", "note": "The lattice lengths are the unstrained crystal's, and the bare levels the strained film's.", "hse06_gap_eV": 1.7, "r2scan_rvv10_gap_without_spin_orbit_coupling_eV": 0.71, "spin_orbit_coupling_included": true, "bare_ionisation_energy_eV": 7.94, "bare_electron_affinity_eV": 6.24}, "fit": "2 cells of Ag₂O₃(110) on 3 of Si₃N₄(10-10), with [001] along [1-210], in 66.2 Å² and 246 atoms; the film is strained by +4.9% and +4.8% in the plane and −4.0% along its normal", "values": {"valence_offset_eV": 0.22, "conduction_offset_eV": -3.87, "work_of_separation_J_per_m2": 2.99, "shortest_distance_across_A": 1.29, "interface_dipole_eV": 0.34, "alignment": "straddling (type I), with the lower conduction edge in Ag₂O₃ and the higher valence edge in Ag₂O₃"}, "standard_errors": {"valence_offset_eV": 0.08, "conduction_offset_eV": 0.08, "interface_dipole_eV": 0.08}, "definitions": {"valence_offset_eV": "The film's valence edge less the substrate's.", "conduction_offset_eV": "The film's conduction edge less the substrate's.", "work_of_separation_J_per_m2": "The energy to part the interface into two relaxed slabs, with the film still strained.", "shortest_distance_across_A": "The shortest distance between an atom of the substrate and one of the film.", "interface_dipole_eV": "How far joining raises the film's levels against the substrate's, from where a common vacuum level puts them.", "standard_errors": "Rough allowances for tied endings, a field in a slab, charge in r²SCAN's bands or a semimetal's gap on the k-mesh. They aren't statistical, and leave out the method's own error."}, "search": ["the learned potential PET-MAD, with D3's dispersion, relaxed 32 placings, and has a work of separation of 3.08 J/m² for this one", "Si₃N₄ ends, before relaxing and in one cell of its face, in Si, N₃ at 0.6 Å, Si at 1.1 Å, Si at 1.5 Å", "Ag₂O₃ ends, before relaxing and in one cell of its face, in O, Ag at 0.7 Å, AgO₂ at 1.4 Å, AgO₂ at 2.7 Å (the cut goes through a plane of O₂, and leaves it partly filled, with O)"], "other_endings": [], "bonding": "shortest distance across 1.29 Å (O–N, the film's atom first); contacts within 1.17 times their covalent radii and 0.7 Å of both atoms' shortest: O–N 1.5 per nm² at 1.29 Å, O–Si 3.0 per nm² at 1.59–1.61 Å, Ag–N 3.0 per nm² at 2.08–2.31 Å, Ag–Si 1.5 per nm² at 2.47 Å", "structure": {"cell_A": [[0.0, 7.597, 0.0], [-8.708, 0.0, 0.0], [0.0, 0.0, 56.0]], "symbols": "Si N N N Si Si N N Si Si N N N Si Si N N N Si Si N N Si Si N N N Si Si N N N Si Si N N Si Si N N N Si Si N N N Si Si N N Si Si N N N Si Si N N N Si Si N N Si Si N N N Si Si N N N Si Si N N Si Si N N N Si Si N N N Si Si N N Si Si N N N Si Si N N N Si Si N N Si Si N N N Si Si N N N Si Si N N Si Si N N N Si O Ag O Ag O O Ag O Ag O O Ag O Ag O O Ag O Ag O O Ag O Ag O O Ag O Ag O O Ag O Ag O O Ag O Ag O O Ag O Ag O O Ag O Ag O O Ag O Ag O O Ag O Ag O O Ag O Ag O O Ag O Ag O O Ag O Ag O O Ag O Ag O O Ag O Ag O O Ag O Ag O O Ag O Ag O O Ag O Ag O O Ag O Ag O O Ag O Ag O O Ag O Ag O O Ag O Ag O", "substrate_atoms": 126, "positions_from_the_learned_potential_A": [[-5.08, 7.37, 6.95], [-3.63, 3.79, 6.77], [-3.63, 6.57, 6.89], [-5.08, 1.39, 7.07], [-3.63, 2.33, 7.48], [-3.63, 5.01, 7.84], [-5.08, 5.27, 8.8], [-3.63, 2.35, 9.23], [-5.08, 2.41, 10.17], [-5.08, 5.4, 10.53], [-3.63, 6.23, 10.98], [-5.08, 1.01, 11.19], [-5.08, 3.8, 11.2], [-3.63, 0.22, 11.69], [-5.08, 3.58, 12.92], [-3.63, 7.6, 13.4], [-3.63, 2.78, 13.42], [-5.08, 5.17, 13.62], [-3.63, 6.0, 14.07], [-3.63, 1.38, 14.44], [-5.08, 1.41, 15.39], [-3.63, 6.19, 15.79], [-5.08, 6.22, 16.74], [-5.08, 1.59, 17.12], [-3.63, 2.43, 17.56], [-5.08, 4.82, 17.77], [-5.08, 0.0, 17.79], [-3.63, 4.01, 18.27], [-5.08, 7.38, 19.5], [-3.64, 3.8, 19.98], [-3.63, 6.58, 20.0], [-5.08, 1.37, 20.18], [-3.64, 2.2, 20.64], [-3.64, 5.18, 21.03], [-5.08, 5.22, 21.99], [-3.65, 2.35, 22.35], [-5.07, 2.44, 23.36], [-5.1, 5.3, 23.77], [-3.63, 6.16, 24.18], [-5.09, 0.95, 24.3], [-5.07, 3.74, 24.43], [-3.63, 0.18, 24.61], [-2.18, 7.37, 6.95], [-0.72, 3.79, 6.77], [-0.73, 6.57, 6.89], [-2.18, 1.39, 7.07], [-0.73, 2.33, 7.48], [-0.73, 5.01, 7.84], [-2.18, 5.27, 8.8], [-0.73, 2.35, 9.23], [-2.18, 2.41, 10.17], [-2.18, 5.4, 10.53], [-0.73, 6.23, 10.98], [-2.18, 1.01, 11.19], [-2.18, 3.8, 11.2], [-0.73, 0.22, 11.69], [-2.18, 3.58, 12.92], [-0.73, 7.6, 13.4], [-0.73, 2.78, 13.42], [-2.18, 5.17, 13.62], [-0.73, 6.0, 14.07], [-0.73, 1.38, 14.44], [-2.18, 1.41, 15.39], [-0.73, 6.19, 15.79], [-2.18, 6.22, 16.74], [-2.18, 1.59, 17.12], [-0.73, 2.43, 17.56], [-2.18, 4.82, 17.77], [-2.18, 0.0, 17.79], [-0.73, 4.01, 18.27], [-2.18, 7.38, 19.5], [-0.72, 3.8, 19.97], [-0.72, 6.58, 20.0], [-2.18, 1.38, 20.19], [-0.73, 2.21, 20.63], [-0.73, 5.18, 21.02], [-2.18, 5.22, 21.95], [-0.73, 2.39, 22.36], [-2.2, 2.43, 23.3], [-2.18, 5.31, 23.68], [-0.73, 6.16, 24.05], [-2.17, 0.94, 24.19], [-2.2, 3.76, 24.32], [-0.74, 0.13, 24.75], [-7.98, 7.37, 6.95], [-6.53, 3.79, 6.77], [-6.53, 6.57, 6.89], [-7.98, 1.39, 7.07], [-6.53, 2.33, 7.48], [-6.53, 5.01, 7.84], [-7.98, 5.27, 8.8], [-6.53, 2.35, 9.23], [-7.98, 2.41, 10.17], [-7.98, 5.4, 10.53], [-6.53, 6.23, 10.98], [-7.98, 1.01, 11.19], [-7.98, 3.8, 11.2], [-6.53, 0.22, 11.69], [-7.98, 3.58, 12.92], [-6.53, 7.6, 13.4], [-6.53, 2.78, 13.42], [-7.98, 5.17, 13.62], [-6.53, 6.0, 14.07], [-6.53, 1.38, 14.44], [-7.98, 1.41, 15.39], [-6.53, 6.19, 15.79], [-7.98, 6.22, 16.74], [-7.98, 1.59, 17.12], [-6.53, 2.43, 17.56], [-7.98, 4.82, 17.77], [-7.98, 0.0, 17.79], [-6.53, 4.01, 18.27], [-7.98, 7.38, 19.5], [-6.52, 3.8, 19.98], [-6.53, 6.58, 20.0], [-7.98, 1.37, 20.2], [-6.52, 2.21, 20.64], [-6.51, 5.18, 21.02], [-7.96, 5.18, 21.95], [-6.52, 2.38, 22.37], [-7.97, 2.29, 23.26], [-7.96, 5.42, 23.65], [-6.54, 6.18, 24.22], [-8.0, 0.94, 24.28], [-8.01, 3.75, 24.31], [-6.55, 0.19, 24.92], [-2.42, 2.46, 49.23], [-2.58, 0.57, 48.67], [-8.27, 0.75, 47.86], [-6.32, 1.01, 47.52], [-4.35, 1.52, 47.66], [-2.17, 7.33, 46.74], [-0.18, 6.92, 46.62], [-6.85, 2.81, 46.49], [-3.53, 2.19, 45.95], [-4.98, 1.07, 45.19], [-0.62, 1.84, 45.17], [-6.36, 2.34, 44.56], [-3.02, 2.78, 44.05], [-1.03, 6.98, 43.81], [-7.72, 7.5, 43.83], [-5.69, 1.81, 42.72], [-3.65, 1.32, 42.73], [-1.65, 0.89, 42.54], [-7.0, 0.38, 42.01], [-8.41, 2.98, 41.31], [-4.05, 0.0, 41.32], [-1.11, 0.42, 40.65], [-6.5, 0.89, 40.12], [-4.49, 1.29, 39.9], [-2.47, 1.8, 39.93], [-0.45, 7.51, 38.82], [-7.11, 7.01, 38.83], [-5.11, 2.79, 38.63], [-1.75, 2.28, 38.11], [-3.16, 1.08, 37.41], [-7.51, 1.9, 37.42], [-4.57, 2.32, 36.75], [-1.26, 2.79, 36.22], [-7.95, 6.98, 36.0], [-5.93, 7.5, 36.02], [-3.91, 1.81, 34.92], [-1.86, 1.32, 34.92], [-8.58, 0.89, 34.73], [-5.21, 0.38, 34.2], [-6.62, 2.98, 33.51], [-2.27, 0.0, 33.52], [-8.03, 0.42, 32.84], [-4.72, 0.89, 32.31], [-2.71, 1.29, 32.1], [-0.68, 1.8, 32.12], [-7.35, 7.54, 31.03], [-5.32, 6.98, 31.01], [-3.34, 2.8, 30.83], [-8.68, 2.36, 30.34], [-1.44, 1.25, 29.6], [-5.66, 1.86, 29.57], [-2.79, 2.52, 28.91], [-8.12, 2.82, 28.47], [-6.19, 6.7, 28.09], [-4.3, 6.49, 27.51], [-2.02, 2.21, 27.07], [-0.08, 1.23, 27.43], [-6.61, 0.35, 26.51], [-3.3, 0.55, 27.03], [-0.85, 7.4, 26.3], [-2.42, 6.26, 49.23], [-2.58, 4.36, 48.67], [-8.27, 4.55, 47.86], [-6.32, 4.81, 47.52], [-4.35, 5.32, 47.66], [-2.17, 3.53, 46.74], [-0.18, 3.12, 46.62], [-6.85, 6.61, 46.49], [-3.53, 5.99, 45.95], [-4.98, 4.87, 45.19], [-0.62, 5.63, 45.17], [-6.36, 6.14, 44.56], [-3.02, 6.57, 44.05], [-1.03, 3.19, 43.81], [-7.72, 3.7, 43.83], [-5.69, 5.61, 42.72], [-3.65, 5.12, 42.73], [-1.65, 4.69, 42.54], [-7.0, 4.17, 42.01], [-8.41, 6.78, 41.31], [-4.05, 3.8, 41.32], [-1.11, 4.22, 40.65], [-6.5, 4.69, 40.12], [-4.49, 5.08, 39.9], [-2.47, 5.6, 39.93], [-0.45, 3.71, 38.82], [-7.11, 3.22, 38.83], [-5.11, 6.59, 38.63], [-1.75, 6.07, 38.11], [-3.16, 4.88, 37.41], [-7.51, 5.7, 37.42], [-4.57, 6.12, 36.75], [-1.26, 6.59, 36.22], [-7.95, 3.19, 36.0], [-5.93, 3.7, 36.02], [-3.91, 5.61, 34.92], [-1.86, 5.12, 34.92], [-8.58, 4.69, 34.73], [-5.21, 4.17, 34.2], [-6.62, 6.78, 33.51], [-2.27, 3.8, 33.52], [-8.03, 4.22, 32.84], [-4.72, 4.69, 32.31], [-2.71, 5.08, 32.1], [-0.68, 5.6, 32.12], [-7.33, 3.7, 31.04], [-5.32, 3.16, 31.05], [-3.35, 6.47, 30.67], [-8.69, 6.16, 30.32], [-1.28, 4.85, 29.59], [-5.83, 5.63, 29.68], [-2.86, 5.73, 28.79], [-8.18, 6.7, 28.46], [-6.17, 3.2, 28.21], [-4.23, 3.57, 27.87], [-2.08, 5.09, 27.06], [-0.05, 4.97, 27.18], [-6.78, 4.64, 26.98], [-3.42, 3.72, 25.97], [-8.3, 3.54, 25.54]], "relaxed_positions_A": [[-5.08, 7.37, 6.95], [-3.63, 3.79, 6.77], [-3.63, 6.57, 6.89], [-5.08, 1.39, 7.07], [-3.63, 2.33, 7.48], [-3.63, 5.01, 7.84], [-5.08, 5.27, 8.8], [-3.63, 2.35, 9.23], [-5.08, 2.41, 10.17], [-5.08, 5.4, 10.53], [-3.63, 6.23, 10.98], [-5.08, 1.01, 11.19], [-5.08, 3.8, 11.2], [-3.63, 0.22, 11.69], [-5.08, 3.58, 12.92], [-3.63, 7.6, 13.4], [-3.63, 2.78, 13.42], [-5.08, 5.17, 13.62], [-3.63, 6.0, 14.07], [-3.63, 1.38, 14.44], [-5.08, 1.41, 15.39], [-3.63, 6.19, 15.79], [-5.08, 6.22, 16.74], [-5.08, 1.59, 17.12], [-3.63, 2.43, 17.56], [-5.08, 4.82, 17.77], [-5.08, 0.0, 17.79], [-3.63, 4.01, 18.27], [-5.08, 7.38, 19.5], [-3.64, 3.8, 19.98], [-3.63, 6.57, 20.0], [-5.09, 1.37, 20.17], [-3.64, 2.2, 20.65], [-3.64, 5.18, 21.03], [-5.09, 5.23, 22.0], [-3.66, 2.34, 22.36], [-5.09, 2.43, 23.37], [-5.11, 5.3, 23.78], [-3.64, 6.15, 24.2], [-5.1, 0.95, 24.32], [-5.11, 3.74, 24.44], [-3.63, 0.18, 24.64], [-2.18, 7.37, 6.95], [-0.72, 3.79, 6.77], [-0.73, 6.57, 6.89], [-2.18, 1.39, 7.07], [-0.73, 2.33, 7.48], [-0.73, 5.01, 7.84], [-2.18, 5.27, 8.8], [-0.73, 2.35, 9.23], [-2.18, 2.41, 10.17], [-2.18, 5.4, 10.53], [-0.73, 6.23, 10.98], [-2.18, 1.01, 11.19], [-2.18, 3.8, 11.2], [-0.73, 0.22, 11.69], [-2.18, 3.58, 12.92], [-0.73, 7.6, 13.4], [-0.73, 2.78, 13.42], [-2.18, 5.17, 13.62], [-0.73, 6.0, 14.07], [-0.73, 1.38, 14.44], [-2.18, 1.41, 15.39], [-0.73, 6.19, 15.79], [-2.18, 6.22, 16.74], [-2.18, 1.59, 17.12], [-0.73, 2.43, 17.56], [-2.18, 4.82, 17.77], [-2.18, 0.0, 17.79], [-0.73, 4.01, 18.27], [-2.18, 7.38, 19.5], [-0.72, 3.8, 19.98], [-0.72, 6.58, 20.0], [-2.18, 1.38, 20.18], [-0.73, 2.21, 20.63], [-0.73, 5.18, 21.03], [-2.19, 5.22, 21.95], [-0.73, 2.38, 22.35], [-2.2, 2.42, 23.3], [-2.19, 5.31, 23.69], [-0.74, 6.16, 24.06], [-2.18, 0.94, 24.2], [-2.2, 3.75, 24.33], [-0.75, 0.13, 24.76], [-7.98, 7.37, 6.95], [-6.53, 3.79, 6.77], [-6.53, 6.57, 6.89], [-7.98, 1.39, 7.07], [-6.53, 2.33, 7.48], [-6.53, 5.01, 7.84], [-7.98, 5.27, 8.8], [-6.53, 2.35, 9.23], [-7.98, 2.41, 10.17], [-7.98, 5.4, 10.53], [-6.53, 6.23, 10.98], [-7.98, 1.01, 11.19], [-7.98, 3.8, 11.2], [-6.53, 0.22, 11.69], [-7.98, 3.58, 12.92], [-6.53, 7.6, 13.4], [-6.53, 2.78, 13.42], [-7.98, 5.17, 13.62], [-6.53, 6.0, 14.07], [-6.53, 1.38, 14.44], [-7.98, 1.41, 15.39], [-6.53, 6.19, 15.79], [-7.98, 6.22, 16.74], [-7.98, 1.59, 17.12], [-6.53, 2.43, 17.56], [-7.98, 4.82, 17.77], [-7.98, 0.0, 17.79], [-6.53, 4.01, 18.27], [-7.98, 7.38, 19.5], [-6.53, 3.8, 19.98], [-6.53, 6.57, 20.0], [-7.98, 1.37, 20.19], [-6.53, 2.21, 20.64], [-6.51, 5.18, 21.03], [-7.97, 5.18, 21.97], [-6.52, 2.37, 22.37], [-7.98, 2.29, 23.27], [-7.97, 5.42, 23.68], [-6.54, 6.19, 24.24], [-8.0, 0.94, 24.29], [-8.01, 3.75, 24.34], [-6.56, 0.2, 24.94], [-2.4, 2.48, 49.26], [-2.56, 0.58, 48.7], [-8.25, 0.77, 47.88], [-6.3, 1.03, 47.54], [-4.33, 1.54, 47.69], [-2.15, 7.34, 46.77], [-0.16, 6.94, 46.65], [-6.83, 2.83, 46.52], [-3.51, 2.21, 45.98], [-4.96, 1.09, 45.22], [-0.6, 1.86, 45.2], [-6.34, 2.36, 44.58], [-3.0, 2.8, 44.08], [-1.01, 7.0, 43.83], [-7.7, 7.52, 43.86], [-5.67, 1.83, 42.75], [-3.63, 1.34, 42.76], [-1.63, 0.91, 42.56], [-6.97, 0.4, 42.04], [-8.39, 3.0, 41.34], [-4.03, 0.02, 41.35], [-1.09, 0.44, 40.68], [-6.48, 0.91, 40.15], [-4.47, 1.31, 39.93], [-2.45, 1.82, 39.95], [-0.43, 7.53, 38.85], [-7.09, 7.03, 38.85], [-5.09, 2.81, 38.66], [-1.73, 2.29, 38.13], [-3.14, 1.1, 37.44], [-7.49, 1.92, 37.45], [-4.55, 2.34, 36.77], [-1.24, 2.81, 36.24], [-7.93, 7.0, 36.03], [-5.91, 7.52, 36.05], [-3.89, 1.83, 34.94], [-1.84, 1.34, 34.95], [-8.56, 0.91, 34.76], [-5.19, 0.4, 34.23], [-6.6, 3.0, 33.54], [-2.25, 0.02, 33.55], [-8.01, 0.44, 32.87], [-4.7, 0.91, 32.34], [-2.69, 1.31, 32.13], [-0.66, 1.82, 32.15], [-7.35, 7.55, 31.05], [-5.29, 7.02, 31.03], [-3.31, 2.82, 30.86], [-8.68, 2.38, 30.36], [-1.41, 1.25, 29.63], [-5.65, 1.89, 29.62], [-2.78, 2.5, 28.95], [-8.12, 2.84, 28.49], [-6.17, 6.71, 28.12], [-4.28, 6.48, 27.55], [-2.04, 2.2, 27.1], [-0.06, 1.27, 27.41], [-6.63, 0.34, 26.53], [-3.25, 0.51, 27.06], [-0.82, 7.4, 26.31], [-2.4, 6.28, 49.26], [-2.56, 4.38, 48.7], [-8.25, 4.57, 47.88], [-6.3, 4.83, 47.54], [-4.33, 5.34, 47.69], [-2.15, 3.55, 46.77], [-0.16, 3.14, 46.65], [-6.83, 6.63, 46.52], [-3.51, 6.01, 45.98], [-4.96, 4.89, 45.22], [-0.6, 5.65, 45.2], [-6.34, 6.16, 44.58], [-3.0, 6.59, 44.08], [-1.01, 3.2, 43.83], [-7.7, 3.72, 43.86], [-5.67, 5.63, 42.75], [-3.63, 5.14, 42.76], [-1.63, 4.71, 42.56], [-6.97, 4.19, 42.04], [-8.39, 6.8, 41.34], [-4.03, 3.82, 41.35], [-1.09, 4.24, 40.68], [-6.48, 4.71, 40.15], [-4.47, 5.1, 39.93], [-2.45, 5.62, 39.95], [-0.43, 3.73, 38.85], [-7.09, 3.24, 38.85], [-5.09, 6.61, 38.66], [-1.73, 6.09, 38.13], [-3.14, 4.9, 37.44], [-7.49, 5.72, 37.45], [-4.55, 6.14, 36.77], [-1.24, 6.61, 36.24], [-7.93, 3.2, 36.03], [-5.91, 3.72, 36.05], [-3.89, 5.63, 34.94], [-1.84, 5.14, 34.95], [-8.56, 4.71, 34.76], [-5.19, 4.19, 34.23], [-6.6, 6.8, 33.54], [-2.25, 3.82, 33.55], [-8.01, 4.24, 32.87], [-4.7, 4.71, 32.34], [-2.69, 5.1, 32.13], [-0.66, 5.62, 32.15], [-7.32, 3.71, 31.06], [-5.3, 3.2, 31.06], [-3.31, 6.49, 30.7], [-8.68, 6.16, 30.35], [-1.25, 4.85, 29.64], [-5.78, 5.67, 29.71], [-2.82, 5.74, 28.83], [-8.15, 6.65, 28.49], [-6.16, 3.2, 28.24], [-4.22, 3.57, 27.93], [-2.01, 5.08, 27.14], [-0.0, 5.0, 27.18], [-6.74, 4.64, 27.0], [-3.42, 3.71, 26.01], [-8.29, 3.52, 25.58]], "largest_force_eV_per_A": 0.025}, "notes_on_the_results": {"warnings": ["The slab of Si₃N₄ carries a field, by which its levels are put 0.44 eV higher at the interface than in its middle. The values are less sure for that.", "Alone, the slab of Si₃N₄ has states deep in its gap, as a face that isn't fully reconstructed does. Its bare levels, the dipole and the work may therefore be far from a real surface's, and so may the line-up where the crystals hardly bond.", "The slab of Ag₂O₃ carries a field, by which its levels are put 0.28 eV lower at the interface than in its middle. The values are less sure for that.", "Alone, the slab of Ag₂O₃ has states deep in its gap, as a face that isn't fully reconstructed does. Its bare levels, the dipole and the work may therefore be far from a real surface's, and so may the line-up where the crystals hardly bond.", "The joined cell has next to no gap in r²SCAN, so the offsets depend on how the states there are filled.", "The joined cell has rearranged, moving an atom of O in Ag₂O₃ by 1.3 Å, and another search could end elsewhere."]}, "run_times": ["structure search with the learned potential PET-MAD and D3 (246 atoms): 605 s on 16 vCPUs (Intel Xeon).", "r²SCAN+rVV10 potentials and edges of a bulk crystal in our DFT code, 2 runs (10 to 14 atoms): 7 to 10 s each on 16 vCPUs (AMD EPYC, Intel Xeon).", "HSE06 band edges of a bulk crystal in our DFT code, 2 runs (10 to 14 atoms): 12 to 29 s each on 16 vCPUs (AMD EPYC, Intel Xeon).", "r²SCAN+rVV10 relaxation of a slab in our DFT code, 3 runs (120 to 246 atoms): 103 to 1,335 s each on 16 vCPUs (AMD EPYC, Intel Xeon).", "r²SCAN+rVV10 single point of a slab in our DFT code (246 atoms): 553 s on 60 vCPUs (Intel Xeon).", "r²SCAN+rVV10 single point of a slab in our DFT code, 2 runs (120 to 126 atoms): 78 to 319 s each on 16 vCPUs (Intel Xeon)."]}